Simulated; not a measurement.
{"material": "amorphous Sr₅₂Si₃₆Ta₁₂ oxynitride with 15% N", "family": "silicate, aluminate and oxynitride glasses", "design": {"Al": 0, "Mg": 0, "Sr": 52, "La": 0, "Y": 0, "Sc": 0, "Ta": 12, "Ti": 0, "nitrogen": 15}, "nominal_atomic_percent": {"Sr": 21.38, "Si": 14.8, "Ta": 4.93, "O": 50.06, "N": 8.83}, "method": "One small cell of this glass, which a learned potential quenched from the melt. r²SCAN in the DFT code relaxed the atoms without spin, in a cell whose volume the potential had set, and HSE06 was run on the result. A gap lies between a cell's highest filled and lowest empty levels at Γ, so tail and defect states count. The formation energy is from the elements' crystals and O₂ and N₂ molecules, with no correction. The quench is many orders of magnitude faster than any real melt's, and the glass has no hydrogen or pores, so a deposited film may be denser or lighter. This composition may crystallise, unmix or lose nitrogen when it is really melted.", "check_against_measurements": "None of these values has been checked against measurements.", "atoms_in_the_cell": {"N": 6, "O": 40, "Si": 11, "Sr": 17, "Ta": 4}, "shows_crystalline_order": false, "formation_energy_ev_per_atom": -2.914, "r2scan_gap_ev": 3.725, "hse06_gap_ev": 4.578, "relaxation": {"converged": true, "steps": 7, "energy_change_ev": -0.165, "largest_force_left_ev_per_angstrom": 0.061}, "structure_from_the_learned_potential": {"cubic_cell_side_angstrom": 10.658, "positions_angstrom": {"N": [[0.82, 3.679, 3.802], [8.508, 7.554, 5.122], [3.33, 2.531, 3.082], [7.481, 4.906, 5.268], [3.788, 9.677, 9.427], [1.368, 2.316, 1.393]], "O": [[4.243, 0.142, 6.121], [7.163, 6.354, 8.449], [5.534, 2.597, 1.182], [2.878, 1.532, 10.018], [2.236, 9.235, 5.408], [10.266, 2.663, 6.352], [4.908, 6.219, 3.728], [9.974, 9.608, 6.491], [0.985, 6.967, 3.857], [10.185, 8.307, 2.126], [9.263, 5.878, 3.234], [4.023, 8.251, 7.102], [3.362, 7.871, 2.358], [5.995, 8.215, 2.293], [6.415, 2.503, 4.823], [7.684, 8.715, 7.372], [0.338, 3.472, 9.642], [4.303, 6.897, 9.389], [7.772, 3.648, 10.448], [3.776, 3.876, 8.299], [4.867, 4.359, 5.986], [0.547, 6.078, 1.336], [0.441, 0.65, 8.71], [1.913, 7.696, 8.709], [2.222, 5.211, 6.479], [2.496, 2.833, 6.19], [10.117, 5.377, 5.8], [1.447, 10.234, 0.384], [9.423, 1.384, 0.151], [3.546, 4.295, 0.67], [0.942, 0.997, 3.85], [8.217, 8.605, 9.868], [7.864, 10.206, 5.056], [8.103, 2.814, 2.354], [7.145, 0.324, 1.831], [6.726, 0.948, 9.78], [6.792, 3.182, 7.437], [9.698, 6.973, 8.409], [3.88, 0.281, 1.269], [4.732, 8.717, 4.575]], "Si": [[8.788, 5.92, 4.901], [4.739, 7.733, 3.158], [6.475, 3.69, 5.934], [3.493, 8.145, 8.742], [10.568, 6.816, 2.678], [8.196, 7.601, 8.569], [8.558, 9.016, 5.945], [2.978, 10.58, 10.574], [3.425, 4.077, 6.753], [1.591, 2.293, 3.097], [3.777, 9.296, 5.836]], "Sr": [[0.104, 8.271, 10.324], [5.942, 9.373, 0.17], [2.152, 5.302, 9.573], [8.827, 1.762, 4.415], [4.82, 1.385, 8.169], [6.21, 4.259, 3.009], [9.896, 4.027, 1.355], [5.238, 0.701, 3.723], [8.889, 4.39, 8.156], [5.651, 4.838, 9.651], [8.702, 0.212, 8.528], [2.665, 5.468, 2.802], [1.641, 9.43, 2.948], [0.766, 7.488, 6.423], [1.253, 0.608, 6.398], [8.084, 8.984, 2.931], [5.979, 6.871, 6.161]], "Ta": [[0.597, 1.703, 10.294], [3.553, 2.467, 1.188], [7.416, 1.908, 0.703], [0.792, 3.916, 5.644]]}}, "structure_relaxed_by_dft": {"cubic_cell_side_angstrom": 10.658, "positions_angstrom": {"N": [[0.848, 3.677, 3.819], [8.505, 7.551, 5.118], [3.338, 2.509, 3.094], [7.495, 4.891, 5.287], [3.791, 9.688, 9.413], [1.363, 2.294, 1.41]], "O": [[4.237, 0.14, 6.152], [7.154, 6.361, 8.441], [5.541, 2.599, 1.092], [2.824, 1.54, 9.991], [2.254, 9.206, 5.418], [10.28, 2.63, 6.299], [4.946, 6.234, 3.738], [9.985, 9.6, 6.464], [0.952, 6.976, 3.857], [10.156, 8.27, 2.091], [9.254, 5.857, 3.219], [4.065, 8.241, 7.111], [3.351, 7.878, 2.42], [5.987, 8.222, 2.283], [6.393, 2.502, 4.833], [7.692, 8.723, 7.358], [0.345, 3.44, 9.617], [4.304, 6.912, 9.413], [7.802, 3.67, 10.442], [3.788, 3.899, 8.306], [4.864, 4.361, 5.979], [0.566, 6.043, 1.344], [0.402, 0.614, 8.717], [1.923, 7.702, 8.697], [2.253, 5.25, 6.468], [2.477, 2.851, 6.215], [10.118, 5.373, 5.784], [1.457, 10.225, 0.379], [9.414, 1.413, 0.127], [3.548, 4.326, 0.729], [0.952, 0.976, 3.878], [8.207, 8.602, 9.852], [7.858, 10.207, 5.047], [8.095, 2.822, 2.345], [7.142, 0.359, 1.847], [6.742, 0.941, 9.775], [6.77, 3.196, 7.448], [9.685, 6.978, 8.388], [3.896, 0.314, 1.229], [4.769, 8.74, 4.592]], "Si": [[8.789, 5.917, 4.882], [4.747, 7.742, 3.176], [6.462, 3.688, 5.942], [3.5, 8.147, 8.74], [10.567, 6.8, 2.656], [8.191, 7.601, 8.558], [8.563, 9.022, 5.93], [2.971, 10.589, 10.557], [3.42, 4.097, 6.757], [1.596, 2.264, 3.118], [3.793, 9.284, 5.852]], "Sr": [[0.101, 8.306, 10.298], [5.927, 9.398, 0.172], [2.174, 5.314, 9.627], [8.845, 1.756, 4.374], [4.824, 1.383, 8.202], [6.222, 4.254, 3.005], [9.886, 4.007, 1.348], [5.266, 0.662, 3.754], [8.857, 4.397, 8.198], [5.648, 4.854, 9.673], [8.687, 0.188, 8.527], [2.678, 5.496, 2.866], [1.61, 9.413, 2.945], [0.766, 7.479, 6.422], [1.279, 0.581, 6.416], [8.071, 8.994, 2.905], [5.997, 6.873, 6.142]], "Ta": [[0.574, 1.683, 10.257], [3.511, 2.47, 1.202], [7.378, 1.928, 0.699], [0.788, 3.923, 5.649]]}}, "run_times": ["a learned potential's quench at 7 K/ps in LAMMPS, 4 melts to a run, 4 runs (398 to 404 atoms): 4,864 to 5,035 s each on 4 vCPUs (AMD EPYC).", "a learned potential's quench of 6 small cells in LAMMPS (80 atoms): 315 s on 4 vCPUs (AMD EPYC).", "r²SCAN relaxation, 6 runs (77 to 81 atoms): 35 to 94 s each on 16 vCPUs (AMD EPYC, Intel Xeon).", "r²SCAN single point, 6 runs (77 to 81 atoms): 10 to 16 s each on 16 vCPUs (AMD EPYC, Intel Xeon).", "HSE06 single point, 6 runs (77 to 81 atoms): 17 to 32 s each on 16 vCPUs (AMD EPYC, Intel Xeon)."]}